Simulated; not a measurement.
{"film": "amorphous InGaZnO₄ of low density (5.24 g/cm³)", "defect": "one H in an oxygen vacancy", "series": "Single H atoms in oxygen vacancies in amorphous InGaZnO₄ of low density (5.24 g/cm³), from site to site", "method": "Plane-wave PAW DFT in our DFT code, at the one k-point (¼, ¼, ¼) and at the film's own fixed lattice. r²SCAN found the structures, with the middle of a smooth cutoff at 330 eV in the searches and then at 540 eV. HSE06, DD-PBE0 and HISS are single points at those structures, at 510 eV. DD-PBE0 has 1/ε∞ = 0.307 of exact exchange, by the film's calculated ε∞, and HISS is a double range-separated hybrid. An even number of electrons was relaxed without spin, and then tested for a lower magnetic state in r²SCAN, but in the hybrids only at saddles with a narrow gap. \"HSE06, relaxed\" is no single point, but has each structure converged again in HSE06. At each charge DFT relaxed starting structures about the site, and for a full shell that stayed there a learned potential proposed more. The lowest form at the site was taken, which needn't be the lowest in the cell. Where hops were searched, it then settled, step by step, into any lower minimum that it reaches with its electrons kept, either over less than 0.2 eV or, if that minimum is no hop away, by a way no higher than its lowest hop. Values are for the settled form unless they say otherwise. Only forms with the H on metal were searched, and a hydroxyl beside trapped electrons may lie lower. Further electrons count as the defect's if a metal within 4.2 Å of the H has a good share of them, so their trap may be a new bond beside it. Some starts at −1 moved metals or an O by 1 to 3 Å to make room for one, and how fast such a form arises is unknown. The learned potential followed up only the first round of those starts, and only where that gave a new or lower form. A hop moves an O or H by over 1.5 Å to another site, or changes what an H is bonded to. It keeps any trapped electrons at every minimum and saddle on its way, and in r²SCAN has a barrier back of at least 0.15 eV. Its barrier is r²SCAN's highest saddle over the start, with no zero-point energy or correction for images. Where it has several, those within 0.1 eV of that one were tested too, and some lower ones, as where its prefactor is large. Its rate adds the waiting time over any of them that lengthens the wait by a quarter or more in some method. An untested one may still be the slowest. A rate is along that one way, and counts no time in any minimum but the start. A hop's end may fall further. A single hop may be undone, so these aren't the activation energies of diffusion. Climbing-image nudged elastic bands (NEBs) ran towards the likeliest neighbouring minima. A saddle was sought at each hump, and any that converged was relaxed down both sides, until saddles, or NEBs with no hump, joined the two ends, or a few rounds had run. The lowest hops found are given, with each sort of end in turn. Rates are from harmonic transition-state theory with quantum modes and no thermal expansion, times Skodje and Truhlar's tunnelling factor for a parabolic barrier. A prefactor is one saddle's rate divided by exp(−barrier/kT), so it includes the zero-point energy, which the barrier leaves out. Every method's rate has r²SCAN's prefactor, in which any other mode within 15 cm⁻¹ of zero counts as 15. The modes are the whole cell's, at the lower cutoff. Structures and charges are r²SCAN's. In, Ga and Zn count as bonded to O within 2.65, 2.35 and 2.5 Å, and to H within 2.45, 2.2 and 2.25. A bond to O is broken or made if it passes that by 0.15 Å on both sides. Coordinates are in Å from the O, the vacant site, the H or the middle of two H.", "film's_making": "The film is modelled by 8 cubic, periodic and stoichiometric cells of 168 atoms, with no surface and no hydrogen of their own. A learned potential cooled each from a melt, at 10 K/ps from 1,900 to 700 K, in a swollen box that it then released, which left it less dense, with wider voids. r²SCAN relaxed the cells to zero pressure, though a cube keeps a shear stress of about 1 GPa, and aged them: it put a vacancy (neutral, and +2) or a proton at each O, or a hydride beside each metal atom, relaxed, undid that and relaxed again, and kept any form that was over 0.04 eV lower with no O–O or metal–metal bond. A wider search can still find lower ones. A sputtered or ALD film isn't made so, and its structure may differ.", "known_errors": "At 34 sites r²SCAN's search was repeated with twice the effort and another seed. Of their 50 lowest barriers, 37 stayed within 0.05 eV. The rest moved by a median of 24%, and three several-fold, mostly as the defect began in another form. At the full cutoff and with opposite finite differences, 12 hops' r²SCAN prefactors moved by 0.08 of a decade (root mean square; 20%), but the harmonic approximation itself wasn't tested. Converged again in cells eight times as large, in r²SCAN at the lower cutoff, 61 barriers moved by 0.10 eV (root mean square; 12% of their mean), and most where the defect rearranges the film widely. Nine more had saddles whose filled level lay over r²SCAN's conduction edge or within 0.3 eV of it, and at least four of those ionised. Even with their electrons kept at the defect, the nine fell by 25% on average (17% in HSE06 at those structures), and two by over 75%. At the same structures, 31 r²SCAN barriers differed in VASP by 0.05 eV (root mean square; 6%). Against the RPA at the same structures, 36 barriers of defects with H were on average 12% lower in r²SCAN, and 7 to 8% in HSE06 and DD-PBE0, while HISS's scattered by 12%. For 24 of bare vacancies, the root mean square difference was 5% in HSE06 and DD-PBE0, 10% in r²SCAN and 14% in HISS.", "lab_check": "We found no measured barrier or rate that is known to be this defect's, so these values are unchecked. Models of films' anneals and transistors' drift that were built on like calculations have missed their tests against measurements.", "cell": {"atoms": "In24 Ga24 Zn24 O96", "side_Å": 13.34, "film's_density_g/cm³": 5.24}, "site": "cell 8, site 117 (InZn2), an O that was chosen at random, apart from its cell's others", "charges": [{"charge": "+1", "start": {"vacant_O_site_in_the_perfect_film": {"its_metals_(and_how_many_O_each_has)": "Zn at 1.86 Å (3 O), Zn at 1.89 Å (4 O), In at 2.05 Å (5 O)", "Bader_charge_e": -1.25, "electron's_potential_energy_over_the_mean_at_O_eV": 0.27}, "hydrogen_is": "H on metal", "hydrogen": [{"nearest_O_Å": 2.728, "its_metals": "Zn at 1.85 Å (3 O), In at 1.86 Å (4 O)", "Bader_charge_e": -0.41}]}, "search": "65 relaxations at neighbouring places, 45 NEBs and 51 saddles", "hops": [{"hop": "from H on metal to a hydroxyl", "saddles_on_the_way": 3, "H_moves_Å": [2.0], "film's_change": {"furthest_move": "Zn by 1.39 Å", "move_over_0.5_Å": "2 Zn, 1 O and 1 In", "bonds_broken": "3 In–O, 1 Ga–O and 2 Zn–O", "bonds_made": "1 In–O and 3 Zn–O"}, "saddle": {"its_unstable_mode_moves_most": "H", "hydrogen": [{"nearest_O_Å": 1.55, "its_metals": "In at 1.98 Å (3 O)", "Bader_charge_e": -0.02}], "atoms_within_3.5_Å_of_the_moving_H_xyz": "H 0.00 0.00 0.00; O -1.42 -0.27 -0.55; In 1.90 -0.42 0.33; Zn -0.30 -1.56 2.16; Zn -0.05 2.57 0.79; In -1.04 -0.85 -2.51; O -1.96 2.15 0.79; O 1.46 -2.09 1.70; O -1.41 -2.61 0.94; Zn -2.72 1.34 -0.84; O 2.39 -1.18 -1.72; Ga -2.83 -1.58 0.33; O -1.55 -0.40 3.00; Zn -2.57 0.92 2.16", "imaginary_wavenumber_cm⁻¹": 1089}, "end": {"hydrogen_is": "a hydroxyl", "hydrogen": [{"nearest_O_Å": 0.972, "next_O_Å": 2.66, "between_those_O_Å": 2.81, "nearest_O's_metals": "Zn at 2.04 Å (4 O), In at 2.08 Å (4 O)", "Bader_charge_e": 0.54}], "trapped_electrons": {"of_the_highest_filled_level": "In with 3 O has 24% (and gains 0.87 e), Zn with 3 O has 13% (and gains 0.27 e)", "closest_of_those_metals": "In–Zn at 2.98 Å, against 3.62 in the perfect film"}}, "end_over_the_start_eV": {"r²SCAN": -0.01, "HSE06": -0.31, "DD-PBE0": -0.32, "HISS": -0.35, "HSE06, relaxed": -0.34}, "barrier_eV": {"r²SCAN": 1.19, "HSE06": 1.09, "DD-PBE0": 1.13, "HISS": 1.2, "HSE06, relaxed": 1.1}, "barrier's_range_across_methods": {"eV": 0.1, "percent_of_their_mean": 9}, "zero-point_change_eV": -0.02, "rates": {"100 °C": {"prefactor_THz": 120.0, "log10_of_the_rate_per_second": {"r²SCAN": -2.0, "HSE06": -0.7, "DD-PBE0": -1.2, "HISS": -2.1, "HSE06, relaxed": -0.7}, "range_in_decades": 1.4, "H's_rate_over_D's": 2.7}, "250 °C": {"prefactor_THz": 71.0, "log10_of_the_rate_per_second": {"r²SCAN": 2.4, "HSE06": 3.3, "DD-PBE0": 3.0, "HISS": 2.3, "HSE06, relaxed": 3.3}, "range_in_decades": 1.0, "H's_rate_over_D's": 1.9}, "400 °C": {"prefactor_THz": 59.0, "log10_of_the_rate_per_second": {"r²SCAN": 4.9, "HSE06": 5.6, "DD-PBE0": 5.3, "HISS": 4.8, "HSE06, relaxed": 5.6}, "range_in_decades": 0.8, "H's_rate_over_D's": 1.7}}}, {"hop": "H moves among the metals", "saddles_on_the_way": 4, "H_moves_Å": [4.48], "film's_change": {"furthest_move": "Zn by 1.63 Å", "move_over_0.5_Å": "4 Zn, 4 In and 12 O", "bonds_broken": "7 In–O, 1 Ga–O and 5 Zn–O", "bonds_made": "3 In–O and 4 Zn–O"}, "saddle": {"its_unstable_mode_moves_most": "H", "hydrogen": [{"nearest_O_Å": 2.766, "its_metals": "Zn at 1.52 Å (2 O)", "Bader_charge_e": -0.32}], "atoms_within_3.5_Å_of_the_moving_H_xyz": "H 0.00 0.00 0.00; Zn -1.41 0.51 -0.20; O 0.53 -1.36 -2.35; O -2.25 -0.67 -1.83; O -0.13 1.58 2.53; O -2.87 1.58 0.19; O 2.81 0.82 -1.60; Zn 1.36 0.49 3.07; In -1.30 -2.42 -2.01; O 1.96 -1.27 2.50; O -1.61 -3.03 0.00; Zn 0.25 -2.01 2.84", "imaginary_wavenumber_cm⁻¹": 63}, "end": {"hydrogen_is": "H on metal", "hydrogen": [{"nearest_O_Å": 2.802, "its_metals": "Zn at 1.63 Å (2 O), Zn at 1.78 Å (3 O)", "Bader_charge_e": -0.4}]}, "end_over_the_start_eV": {"r²SCAN": 1.12, "HSE06": 0.86, "DD-PBE0": 0.8, "HISS": 0.71, "HSE06, relaxed": 0.85}, "barrier_eV": {"r²SCAN": 1.35, "HSE06": 1.1, "DD-PBE0": 1.07, "HISS": 1.0, "HSE06, relaxed": 1.09}, "barrier's_range_across_methods": {"eV": 0.35, "percent_of_their_mean": 32}, "zero-point_change_eV": 0.1, "rates": {"100 °C": {"prefactor_THz": 0.17, "log10_of_the_rate_per_second": {"r²SCAN": -7.1, "HSE06": -3.7, "DD-PBE0": -3.2, "HISS": -2.3, "HSE06, relaxed": -3.5}, "range_in_decades": 4.8, "H's_rate_over_D's": 0.9}, "250 °C": {"prefactor_THz": 0.32, "log10_of_the_rate_per_second": {"r²SCAN": -1.5, "HSE06": 0.9, "DD-PBE0": 1.2, "HISS": 1.9, "HSE06, relaxed": 1.0}, "range_in_decades": 3.4, "H's_rate_over_D's": 0.9}, "400 °C": {"prefactor_THz": 0.44, "log10_of_the_rate_per_second": {"r²SCAN": 1.5, "HSE06": 3.4, "DD-PBE0": 3.7, "HISS": 4.2, "HSE06, relaxed": 3.5}, "range_in_decades": 2.7, "H's_rate_over_D's": 1.0}}}, {"hop": "H moves among the metals", "saddles_on_the_way": 1, "H_moves_Å": [2.89], "film's_change": {"furthest_move": "In by 0.64 Å", "move_over_0.5_Å": "1 In", "bonds_broken": "1 In–O", "bonds_made": "1 In–O"}, "saddle": {"its_unstable_mode_moves_most": "H", "hydrogen": [{"nearest_O_Å": 2.362, "its_metals": "Ga at 1.78 Å (4 O), In at 2.37 Å (4 O)", "Bader_charge_e": -0.47}], "atoms_within_3.5_Å_of_the_moving_H_xyz": "H 0.00 0.00 0.00; Ga 1.50 0.87 -0.42; O 1.77 0.42 1.50; In 0.73 -1.49 1.69; Ga 0.45 -1.54 -1.84; O 0.73 -2.43 -0.20; O 1.66 -0.22 -1.96; O -0.25 2.20 1.59; O -1.32 -1.08 -2.20; O 1.05 2.59 -1.13; In -2.73 -1.63 -0.83", "imaginary_wavenumber_cm⁻¹": 124}, "end": {"hydrogen_is": "H on metal", "hydrogen": [{"nearest_O_Å": 2.526, "its_metals": "Ga at 1.63 Å (4 O)", "Bader_charge_e": -0.44}]}, "end_over_the_start_eV": {"r²SCAN": 1.42, "HSE06": 1.45, "DD-PBE0": 1.48, "HISS": 1.57, "HSE06, relaxed": 1.45}, "barrier_eV": {"r²SCAN": 1.61, "HSE06": 1.69, "DD-PBE0": 1.72, "HISS": 1.83, "HSE06, relaxed": 1.7}, "barrier's_range_across_methods": {"eV": 0.22, "percent_of_their_mean": 13}, "zero-point_change_eV": -0.01, "rates": {"100 °C": {"prefactor_THz": 3.3, "log10_of_the_rate_per_second": {"r²SCAN": -9.2, "HSE06": -10.3, "DD-PBE0": -10.7, "HISS": -12.2, "HSE06, relaxed": -10.4}, "range_in_decades": 3.0, "H's_rate_over_D's": 1.1}, "250 °C": {"prefactor_THz": 3.1, "log10_of_the_rate_per_second": {"r²SCAN": -3.0, "HSE06": -3.7, "DD-PBE0": -4.1, "HISS": -5.1, "HSE06, relaxed": -3.9}, "range_in_decades": 2.1, "H's_rate_over_D's": 1.1}, "400 °C": {"prefactor_THz": 3.1, "log10_of_the_rate_per_second": {"r²SCAN": 0.5, "HSE06": -0.1, "DD-PBE0": -0.4, "HISS": -1.2, "HSE06, relaxed": -0.2}, "range_in_decades": 1.7, "H's_rate_over_D's": 1.0}}}]}], "note_on_the_runs": "A run of rough relaxations has up to four, with the time of all and the steps of the longest.", "run_times": ["rough r²SCAN relaxations of a search, in our DFT code, 26 runs (168 atoms): 339 to 723 s each on 8 vCPUs (AMD EPYC, Intel Xeon).", "rough r²SCAN bands, with their saddles and descents, in our DFT code, 45 runs (168 atoms): 153 to 2,755 s each on 8 vCPUs (AMD EPYC, Intel Xeon).", "r²SCAN saddle search and single point, in our DFT code, 3 runs (168 atoms): 275 to 401 s each on 8 vCPUs (AMD EPYC).", "single points in HSE06, DD-PBE0, HISS, with the search for lower states, in our DFT code, 6 runs (168 atoms): 41 to 50 s each on one H200.", "HSE06 saddle search and single point, in our DFT code, 3 runs (168 atoms): 33 to 36 s each on one H200.", "r²SCAN relaxation and single point, in our DFT code, 3 runs (168 atoms): 269 to 356 s each on 8 vCPUs (AMD EPYC).", "HSE06 relaxation and single point, in our DFT code, 3 runs (168 atoms): 27 to 39 s each on one H200.", "the whole cell's rough r²SCAN force constants, by finite differences, in our DFT code, 4 runs (168 atoms): 179 to 248 s each on one H200."]}